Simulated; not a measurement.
{"material": "Pm-3m YB₆(110) on I4mm BaSrTi₂O₆(100) [perovskite (110)]", "family": "metals on semiconductors and insulators", "design": {"substrate": "BaSrTi2O6", "film": "YB6", "fit": 1}, "method": "One abrupt interface between two stoichiometric slabs in vacuum, at 0 K, with the film strained to the substrate. Indices are on the axes of each space group's standard setting. Each crystal was relaxed beforehand in r²SCAN+rVV10 in VASP. The learned potential PET-MAD ranked its faces and endings, and with D3 chose the arrangement, and but for magnetic metals and some other magnets set the film's thinning and inner displacements and each slab's far face, which DFT holds as they are. r²SCAN+rVV10 in our DFT code (PAW, 480 eV, dipole correction) relaxed up to 6 Å on each side of the interface, and the same atoms of each slab alone, for up to three pairs of endings. The values are those of the pair with the highest work of separation less the cost of its two cuts, which is the potential's less what the bare slabs gain in DFT. Band edges are those of the unstrained bulk crystals in HSE06, plus any spin–orbit shift from r²SCAN in VASP, lined up by the atoms' potentials in each slab's middle, and followed to the interface along any field there.", "check_against_measurements": {"summary": "The barriers were compared with published measurements on 249 pairs, whatever face was measured and with a pair's two barriers related by its measured gap, and were 0.45 eV off for electrons and 0.53 for holes (root mean square), with the largest misses on wide gaps. Their differences between two substrates under one metal beat predicting none, though for electrons only narrowly without the gaps of over 5 eV, but those between two metals on one substrate didn't: they were 0.44 eV off against 0.38, though 70% of those measured at 0.2 eV or more had the right sign. The works were compared with those of 62 pairs, mostly from liquid drops on ceramics or glass and then raised by 28% (the median by which the solid metals' calculated surface energies exceed their liquids' measured surface tensions), and were 0.76 J/m² too high on average, most of all on nitrides, SiC and diamond, and their differences were worse than predicting none (1.04 against 0.54 J/m²). The dipole is unchecked. Where two metals' barriers were calculated to differ by 0.65 eV or more, the measured difference was typically a third of that, so a ranking of metals is the calculation's, and may not hold in real contacts. The 25 electron barriers that were calculated at 0.6 eV or less, with 1.5 eV or more for holes, were 0.5 eV too low on average. About a fifth of the library was added after this comparison: most of its magnets, ordered alloys and semimetals, every crystal of over 24 atoms, and those with Pr, Nd or a noble gas. Eleven electron barriers with those metals, seven of them Cr's, were then 0.77 eV off, or 0.43 without Cr on BN, which was 2.2 eV too low. Three more were stopped unfinished.", "properties": {"electron barrier": {"bar": "missed, with an error in a change of substrate of 0.63 eV, against a bar of 0.40 and 1.31 for predicting no change", "least_change_taken_as_resolved": "0.65 eV"}, "hole barrier": {"bar": "missed, with an error in a change of substrate of 0.80 eV, against a bar of 0.40 and 1.71 for predicting no change", "least_change_taken_as_resolved": "0.8 eV"}}, "failed": {"a barrier's change between two metals on one substrate": "an error of 0.44 eV, against a bar of 0.40 and 0.38 for predicting no change", "work of separation": "an error in a change of 1.04 J/m², against a bar of 0.45 and 0.54 for predicting no change"}}, "known_limit": "Against measurements of liquid metals on crystals with a gap, this method's works of separation did worse than predicting no change. They are those of ideal, clean faces, and can be many times the measured ones, above all on diamond, SiC and nitrides. Our DFT code often warns that a k-mesh, which is shifted off Γ, lacks the crystal's symmetry. For 107 bulk crystals with that warning, the HSE06 gaps were within 0.1 eV of VASP's. Its effect on the slabs is untested.", "warnings": ["BaSrTi₂O₆ is a small ordered cell, which stands for a crystal whose mixed atoms are usually disordered. Its gap and band edges may differ from a random one's by a few tenths of an eV.", "Nothing tests how far the two crystals would react in time, or whether this interface could be grown. Other faces, endings or oxygen contents can give very different values."], "caution": "Some of these results are doubtful; see the notes after them.", "substrate": {"formula": "BaSrTi2O6", "space_group": "I4mm", "lattice_lengths_A": [5.577, 5.577, 7.928], "face": "(100)", "cells_in_the_ending": 1, "outer_planes_before_relaxing": "O₂, BaSrTi₂O₂ at 1.4 Å, O₄ at 2.8 Å (the cut goes through a plane of O₄, and leaves it partly filled, with O₂)", "on_the_relaxed_bare_face": "each element's outermost atom lies at a depth of 0.0 Å for O, 0.9 Å for Ba, 1.1 Å for Sr and 1.2 Å for Ti", "hse06_gap_eV": 3.31, "r2scan_rvv10_gap_without_spin_orbit_coupling_eV": 2.23, "spin_orbit_coupling_included": true, "bare_ionisation_energy_eV": 7.02, "bare_electron_affinity_eV": 3.72}, "film": {"formula": "YB6", "space_group": "Pm-3m", "lattice_lengths_A": [4.086, 4.086, 4.086], "face": "(110)", "cells_in_the_ending": 1, "outer_planes_before_relaxing": "B₂, B₂ at 1.1 Å, YB₂ at 2.0 Å, B₂ at 2.9 Å", "on_the_relaxed_bare_face": "each element's outermost atom lies at a depth of 0.0 Å for B and 1.7 Å for Y", "note": "The lattice lengths are the unstrained crystal's, and the bare levels the strained film's.", "bare_work_function_eV": 5.47}, "fit": "2 cells of YB₆(110) on 1 of BaSrTi₂O₆(100), with [1-10] along [010], in 44.2 Å² and 126 atoms; the film is strained by −3.0% and −3.5% in the plane and +2.6% along its normal", "values": {"electron_barrier_eV": 0.42, "hole_barrier_eV": 2.88, "work_of_separation_J_per_m2": 2.16, "shortest_distance_across_A": 1.38, "interface_dipole_eV": 1.33}, "standard_errors": {"electron_barrier_eV": 0.2, "hole_barrier_eV": 0.2, "interface_dipole_eV": 0.2}, "definitions": {"electron_barrier_eV": "The substrate's conduction edge less the Fermi level.", "hole_barrier_eV": "The Fermi level less the substrate's valence edge.", "work_of_separation_J_per_m2": "The energy to part the interface into two relaxed slabs, with the film still strained.", "shortest_distance_across_A": "The shortest distance between an atom of the substrate and one of the film.", "interface_dipole_eV": "How far joining raises the film's levels against the substrate's, from where a common vacuum level puts them.", "standard_errors": "Rough allowances for tied endings, a field in a slab, charge in r²SCAN's bands or a semimetal's gap on the k-mesh. They aren't statistical, and leave out the method's own error."}, "search": ["the learned potential PET-MAD, with D3's dispersion, relaxed 32 placings of 2 pairs of endings, and has a work of separation of 2.24 J/m² for this one", "BaSrTi₂O₆ ends, before relaxing and in one cell of its face, in O₂, BaSrTi₂O₂ at 1.4 Å, O₄ at 2.8 Å (the cut goes through a plane of O₄, and leaves it partly filled, with O₂)", "YB₆ ends, before relaxing and in one cell of its face, in B₂, B₂ at 1.1 Å, YB₂ at 2.0 Å, B₂ at 2.9 Å", "BaSrTi₂O₆'s indices are on its ordered cell's axes, and its (100) is the (110) face of its parent perovskite"], "other_endings": ["in the same DFT with YB₆ ending in YB₂, B₂ at 0.9 Å, B₂ at 2.0 Å, YB₂ at 2.9 Å, which ranks 0.76 J/m² behind: electron barrier 0.05 eV, hole barrier 3.26 eV, dipole −0.39 eV and work of separation 1.43 J/m², with a bare work function of 3.37 eV for YB₆ and B–O nearest across (its joined cell's furthest atom, of O, moved 0.57 Å; less sure, for charge in r²SCAN's own bands)"], "bonding": "shortest distance across 1.38 Å (B–O, the film's atom first); contacts within 1.17 times their covalent radii and 0.7 Å of both atoms' shortest: B–O 4.5 per nm² at 1.38–1.41 Å, B–Ti 4.5 per nm² at 2.34–2.82 Å", "structure": {"cell_A": [[5.577, 0.0, 0.0], [0.0, 7.928, 0.0], [0.0, 0.0, 44.8]], "symbols": "O O Ba Sr Ti Ti O O O O O O Ba Sr Ti Ti O O O O O O Ba Sr Ti Ti O O O O O O Ba Sr Ti Ti O O O O O O Ba Sr Ti Ti O O O O O O Ba Sr Ti Ti O O O O O O Ba Sr Ti Ti O O O O Y B B B B B B Y B B B B B B Y B B B B B B Y B B B B B B Y B B B B B B Y B B B B B B Y B B B B B B Y B B B B B B", "substrate_atoms": 70, "positions_from_the_learned_potential_A": [[1.21, 2.05, 6.95], [4.34, 5.78, 6.95], [5.57, 7.88, 7.87], [5.55, 3.92, 8.12], [3.04, 5.9, 8.12], [2.51, 1.96, 8.11], [2.77, 7.87, 7.99], [2.8, 3.89, 8.11], [4.06, 5.95, 9.6], [1.21, 5.86, 9.3], [1.5, 1.87, 9.6], [4.34, 1.91, 9.32], [2.77, 3.93, 10.87], [2.8, 7.92, 10.87], [5.52, 1.98, 10.83], [0.05, 5.98, 10.83], [5.57, 3.87, 10.83], [0.02, 7.84, 10.84], [1.4, 1.91, 12.24], [4.18, 1.91, 12.24], [4.19, 5.87, 12.24], [1.39, 5.87, 12.24], [0.0, 7.89, 13.63], [0.0, 3.95, 13.63], [2.79, 5.95, 13.63], [2.79, 1.98, 13.63], [2.79, 7.84, 13.63], [2.79, 3.88, 13.63], [4.19, 5.87, 15.02], [1.39, 5.87, 15.02], [1.4, 1.91, 15.03], [4.18, 1.91, 15.03], [2.79, 3.93, 16.42], [2.79, 7.92, 16.42], [0.0, 1.98, 16.42], [0.0, 5.95, 16.42], [0.0, 3.88, 16.42], [0.0, 7.84, 16.42], [1.4, 1.91, 17.81], [4.18, 1.91, 17.81], [4.19, 5.87, 17.82], [1.39, 5.87, 17.82], [0.0, 7.89, 19.21], [0.0, 3.95, 19.21], [2.79, 5.95, 19.21], [2.79, 1.98, 19.21], [2.79, 7.84, 19.21], [2.79, 3.88, 19.21], [4.14, 5.89, 20.66], [1.34, 5.85, 20.56], [1.46, 1.89, 20.67], [4.24, 1.93, 20.57], [2.79, 3.94, 21.95], [2.78, 0.01, 21.99], [5.53, 1.97, 22.01], [0.04, 5.99, 22.01], [0.01, 3.86, 22.04], [0.0, 7.84, 22.02], [1.28, 1.89, 23.57], [4.1, 1.85, 23.26], [4.33, 5.84, 23.56], [1.5, 5.92, 23.25], [0.03, 7.9, 25.11], [0.01, 3.94, 24.69], [2.81, 6.01, 24.7], [2.79, 2.08, 24.72], [2.82, 7.82, 24.71], [2.78, 3.87, 24.66], [1.2, 5.71, 25.82], [4.45, 2.11, 25.83], [0.03, 3.86, 37.51], [2.83, 7.06, 37.85], [2.83, 4.62, 37.85], [1.93, 5.84, 37.2], [3.73, 5.84, 37.2], [0.93, 5.84, 35.9], [4.73, 5.84, 35.9], [2.84, 3.86, 35.16], [0.04, 7.03, 35.0], [0.04, 4.65, 35.0], [4.75, 5.84, 34.15], [0.91, 5.84, 34.15], [3.69, 5.84, 32.94], [1.97, 5.84, 32.93], [0.04, 3.87, 31.86], [2.83, 7.04, 32.07], [2.83, 4.65, 32.06], [1.97, 5.85, 31.2], [3.69, 5.85, 31.19], [0.9, 5.85, 30.0], [4.76, 5.85, 29.98], [2.82, 3.87, 29.01], [0.04, 7.04, 29.09], [0.05, 4.66, 29.11], [4.75, 5.84, 28.19], [0.94, 5.84, 28.28], [3.58, 5.81, 27.09], [1.98, 5.78, 26.97], [0.03, 7.82, 37.51], [2.83, 3.1, 37.85], [2.83, 0.66, 37.85], [1.93, 1.88, 37.2], [3.73, 1.88, 37.2], [0.93, 1.88, 35.9], [4.73, 1.88, 35.9], [2.84, 7.82, 35.16], [0.04, 3.07, 35.0], [0.04, 0.69, 35.0], [4.75, 1.88, 34.15], [0.91, 1.88, 34.15], [3.69, 1.88, 32.94], [1.97, 1.88, 32.93], [0.04, 7.83, 31.87], [2.83, 3.07, 32.06], [2.83, 0.69, 32.07], [1.97, 1.87, 31.19], [3.69, 1.88, 31.2], [0.9, 1.87, 29.98], [4.76, 1.88, 30.0], [2.82, 7.83, 28.96], [0.04, 3.07, 29.11], [0.03, 0.69, 29.09], [4.72, 1.89, 28.28], [0.91, 1.88, 28.19], [3.68, 1.99, 26.97], [2.08, 1.91, 27.09]], "relaxed_positions_A": [[1.21, 2.05, 6.95], [4.34, 5.78, 6.95], [5.57, 7.88, 7.87], [5.55, 3.92, 8.12], [3.04, 5.9, 8.12], [2.51, 1.96, 8.11], [2.77, 7.87, 7.99], [2.8, 3.89, 8.11], [4.06, 5.95, 9.6], [1.21, 5.86, 9.3], [1.5, 1.87, 9.6], [4.34, 1.91, 9.32], [2.77, 3.93, 10.87], [2.8, 7.92, 10.87], [5.52, 1.98, 10.83], [0.05, 5.98, 10.83], [5.57, 3.87, 10.83], [0.02, 7.84, 10.84], [1.4, 1.91, 12.24], [4.18, 1.91, 12.24], [4.19, 5.87, 12.24], [1.39, 5.87, 12.24], [0.0, 7.89, 13.63], [0.0, 3.95, 13.63], [2.79, 5.95, 13.63], [2.79, 1.98, 13.63], [2.79, 7.84, 13.63], [2.79, 3.88, 13.63], [4.19, 5.87, 15.02], [1.39, 5.87, 15.02], [1.4, 1.91, 15.03], [4.18, 1.91, 15.03], [2.79, 3.93, 16.42], [2.79, 7.92, 16.42], [0.0, 1.98, 16.42], [0.0, 5.95, 16.42], [0.0, 3.88, 16.42], [0.0, 7.84, 16.42], [1.4, 1.91, 17.81], [4.18, 1.91, 17.81], [4.19, 5.87, 17.82], [1.39, 5.87, 17.82], [0.0, 7.89, 19.21], [0.0, 3.95, 19.21], [2.79, 5.95, 19.21], [2.79, 1.98, 19.21], [2.79, 7.84, 19.21], [2.79, 3.88, 19.21], [4.15, 5.89, 20.67], [1.34, 5.85, 20.55], [1.45, 1.88, 20.64], [4.23, 1.93, 20.56], [2.79, 3.89, 21.96], [2.78, 0.06, 21.99], [5.55, 1.97, 22.04], [-0.0, 5.97, 21.97], [0.02, 3.88, 22.01], [-0.0, 7.83, 22.01], [1.32, 1.9, 23.51], [4.13, 1.86, 23.27], [4.38, 5.83, 23.58], [1.56, 5.95, 23.22], [0.03, 7.92, 24.99], [0.03, 3.88, 24.7], [2.75, 5.99, 24.6], [2.81, 2.07, 24.84], [2.85, 7.81, 24.71], [2.79, 3.89, 24.68], [1.19, 5.72, 25.81], [4.44, 2.08, 25.86], [0.07, 3.86, 37.64], [2.87, 7.06, 37.98], [2.87, 4.62, 37.98], [1.96, 5.84, 37.33], [3.77, 5.84, 37.33], [0.96, 5.84, 36.03], [4.77, 5.84, 36.02], [2.87, 3.86, 35.29], [0.08, 7.03, 35.13], [0.08, 4.65, 35.13], [4.79, 5.84, 34.27], [0.95, 5.84, 34.28], [3.73, 5.85, 33.06], [2.01, 5.84, 33.06], [0.08, 3.85, 32.15], [2.87, 7.04, 32.19], [2.87, 4.66, 32.18], [2.02, 5.86, 31.3], [3.74, 5.85, 31.32], [0.94, 5.86, 30.08], [4.81, 5.86, 30.08], [2.84, 3.82, 28.98], [0.08, 7.05, 29.17], [0.08, 4.66, 29.21], [4.71, 5.84, 28.33], [0.94, 5.84, 28.34], [3.46, 5.82, 27.33], [1.93, 5.76, 26.97], [0.07, 7.83, 37.64], [2.87, 3.1, 37.98], [2.87, 0.66, 37.98], [1.96, 1.88, 37.33], [3.77, 1.88, 37.33], [0.96, 1.88, 36.03], [4.77, 1.88, 36.02], [2.87, 7.83, 35.29], [0.08, 3.07, 35.13], [0.08, 0.69, 35.13], [4.79, 1.88, 34.27], [0.95, 1.88, 34.28], [3.73, 1.88, 33.06], [2.01, 1.88, 33.06], [0.08, 7.84, 32.16], [2.87, 3.07, 32.18], [2.87, 0.69, 32.19], [2.01, 1.87, 31.3], [3.73, 1.88, 31.32], [0.94, 1.87, 30.06], [4.8, 1.88, 30.09], [2.84, 7.9, 28.93], [0.08, 3.08, 29.19], [0.08, 0.7, 29.16], [4.75, 1.91, 28.35], [0.94, 1.9, 28.23], [3.68, 1.98, 27.05], [2.06, 1.92, 27.06]], "largest_force_eV_per_A": 0.049}, "notes_on_the_results": {"warnings": ["BaSrTi₂O₆'s bare levels, and so the dipole, are those of its partly filled plane, and may be far from a real surface's. So may the line-up, where the crystals hardly bond.", "The Fermi level has reached r²SCAN's own conduction band, whose carriers hold it back, so the barriers are less sure. The edges are read just behind the relaxed atoms."]}, "run_times": ["structure search with the learned potential PET-MAD and D3 (126 atoms): 366 s on 16 vCPUs (AMD EPYC).", "r²SCAN+rVV10 potentials and edges of a bulk crystal in our DFT code (10 atoms): 10 s on 16 vCPUs (AMD EPYC).", "HSE06 band edges of a bulk crystal in our DFT code (10 atoms): 11 s on 16 vCPUs (AMD EPYC).", "r²SCAN+rVV10 relaxation of a slab in our DFT code, 5 runs (56 to 126 atoms): 56 to 755 s each on 16 vCPUs (Intel Xeon).", "r²SCAN+rVV10 single point of a slab in our DFT code, 5 runs (56 to 126 atoms): 29 to 252 s each on 16 vCPUs (Intel Xeon)."]}